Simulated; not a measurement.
{"series": "Paramagnetic pairs with N on a site of O in crystalline InGaZnO₄, with Ga and Zn ordered in rows, at the charge -1", "what_changes": "its partner (a small v is a vacancy)", "about": "These values are gathered from the members' own records, and the series may have further members that aren't given here. A pair of members is compared in the methods that have both. The methods disagree on it if two put it in opposite orders, each by more than any stated margin, and it's otherwise too close to tell if one is within that margin. Signs are counted likewise. A percentage is null where the mean size is within the margin. Agreement between methods doesn't show that they're right.", "quantities": [{"quantity": "the principal hyperfine coupling of ⁶⁹Ga, for the shell and along the axis where it's largest in HSE06, in MHz", "methods_and_checks": ["These are calculated by DFT in VASP, in HSE06, a dielectric-dependent PBE0, r²SCAN and PBEsol, all at HSE06's static structure, with no spin–orbit coupling. Even in the hybrids, a small isotropic part can be off by tens of per cent or more for that reason, as each record's tests on radicals show. Each cell has one k-point. For the same spin density a coupling goes as 1/S. Against measured couplings, HSE06's median error in size was 7% for nuclei other than transition-metal guests' own, which passed our check, and 39% for those, which missed it: d³ and d⁵ ions were too small, and the d⁷ and d⁸ ions of Co, Ni and Cu too large."], "members": [{"member": "Li_Zn, S = 1/2", "note": "on site 3 of O's 4 kinds (2 Ga and 2 Zn at a mean 2.03 Å in the crystal)", "HSE06": -136.0, "DD-PBE0": -135.0, "r²SCAN": -140.0, "PBEsol": -125.0}, {"member": "N_O, S = 1/2", "note": "on site 3 of O's 4 kinds (2 Ga and 2 Zn at a mean 2.03 Å in the crystal) and site 3 of O's 4 kinds (2 Ga and 2 Zn at a mean 2.03 Å in the crystal)", "HSE06": -131.0, "DD-PBE0": -131.0, "r²SCAN": -134.0, "PBEsol": -114.0}, {"member": "v_In, S = 1/2", "note": "on site 2 of In's 2 kinds (6 O at a mean 2.19 Å in the crystal) and site 2 of O's 4 kinds (1 Ga and 3 In at a mean 2.15 Å in the crystal); never the lowest charge", "HSE06": -79.9, "DD-PBE0": -79.2, "r²SCAN": -89.0, "PBEsol": -67.0}], "agreement": {"margin": 1.0, "all methods": {"on_each_member's_sign": {"agree": 3, "disagree": 0}, "on_each_pair's_order": {"agree": 3, "disagree": 0}}, "DD-PBE0 against HSE06": {"on_each_member's_sign": {"agree": 3, "disagree": 0}, "on_each_pair's_order": {"agree": 3, "disagree": 0}, "mean_difference": 0.567, "mean_absolute_difference_as_percent_of_the_mean_size": 0.5, "mean_absolute_difference_in_changes_between_members_as_percent_of_their_mean_size": 1.8}, "r²SCAN against HSE06": {"on_each_member's_sign": {"agree": 3, "disagree": 0}, "on_each_pair's_order": {"agree": 3, "disagree": 0}, "mean_difference": -5.37, "mean_absolute_difference_as_percent_of_the_mean_size": 4.6, "mean_absolute_difference_in_changes_between_members_as_percent_of_their_mean_size": 10.9}, "PBEsol against HSE06": {"on_each_member's_sign": {"agree": 3, "disagree": 0}, "on_each_pair's_order": {"agree": 3, "disagree": 0}, "mean_difference": 13.6, "mean_absolute_difference_as_percent_of_the_mean_size": 11.8, "mean_absolute_difference_in_changes_between_members_as_percent_of_their_mean_size": 10.7}}}, {"quantity": "the principal hyperfine coupling of ¹¹⁵In, for the shell and along the axis where it's largest in HSE06, in MHz", "methods_and_checks": ["These are calculated by DFT in VASP, in HSE06, a dielectric-dependent PBE0, r²SCAN and PBEsol, all at HSE06's static structure, with no spin–orbit coupling. Even in the hybrids, a small isotropic part can be off by tens of per cent or more for that reason, as each record's tests on radicals show. Each cell has one k-point. For the same spin density a coupling goes as 1/S. Against measured couplings, HSE06's median error in size was 7% for nuclei other than transition-metal guests' own, which passed our check, and 39% for those, which missed it: d³ and d⁵ ions were too small, and the d⁷ and d⁸ ions of Co, Ni and Cu too large."], "members": [{"member": "Li_Zn, S = 1/2", "note": "on site 3 of O's 4 kinds (2 Ga and 2 Zn at a mean 2.03 Å in the crystal)", "HSE06": -35.6, "DD-PBE0": -35.2, "r²SCAN": -35.8, "PBEsol": -29.0}, {"member": "N_O, S = 1/2", "note": "on site 3 of O's 4 kinds (2 Ga and 2 Zn at a mean 2.03 Å in the crystal) and site 3 of O's 4 kinds (2 Ga and 2 Zn at a mean 2.03 Å in the crystal)", "HSE06": -26.4, "DD-PBE0": -26.0, "r²SCAN": -26.6, "PBEsol": -23.2}, {"member": "v_In, S = 1/2", "note": "on site 2 of In's 2 kinds (6 O at a mean 2.19 Å in the crystal) and site 2 of O's 4 kinds (1 Ga and 3 In at a mean 2.15 Å in the crystal); never the lowest charge", "HSE06": -133.0, "DD-PBE0": -131.0, "r²SCAN": -151.0, "PBEsol": -124.0}], "agreement": {"margin": 1.0, "all methods": {"on_each_member's_sign": {"agree": 3, "disagree": 0}, "on_each_pair's_order": {"agree": 3, "disagree": 0}}, "DD-PBE0 against HSE06": {"on_each_member's_sign": {"agree": 3, "disagree": 0}, "on_each_pair's_order": {"agree": 3, "disagree": 0}, "mean_difference": 0.933, "mean_absolute_difference_as_percent_of_the_mean_size": 1.4, "mean_absolute_difference_in_changes_between_members_as_percent_of_their_mean_size": 1.5}, "r²SCAN against HSE06": {"on_each_member's_sign": {"agree": 3, "disagree": 0}, "on_each_pair's_order": {"agree": 3, "disagree": 0}, "mean_difference": -6.13, "mean_absolute_difference_as_percent_of_the_mean_size": 9.4, "mean_absolute_difference_in_changes_between_members_as_percent_of_their_mean_size": 16.7}, "PBEsol against HSE06": {"on_each_member's_sign": {"agree": 3, "disagree": 0}, "on_each_pair's_order": {"agree": 3, "disagree": 0}, "mean_difference": 6.27, "mean_absolute_difference_as_percent_of_the_mean_size": 9.6, "mean_absolute_difference_in_changes_between_members_as_percent_of_their_mean_size": 5.4}}}, {"quantity": "the principal hyperfine coupling of ¹⁷O, for the shell and along the axis where it's largest in HSE06, in MHz", "methods_and_checks": ["These are calculated by DFT in VASP, in HSE06, a dielectric-dependent PBE0, r²SCAN and PBEsol, all at HSE06's static structure, with no spin–orbit coupling. Even in the hybrids, a small isotropic part can be off by tens of per cent or more for that reason, as each record's tests on radicals show. Each cell has one k-point. For the same spin density a coupling goes as 1/S. Against measured couplings, HSE06's median error in size was 7% for nuclei other than transition-metal guests' own, which passed our check, and 39% for those, which missed it: d³ and d⁵ ions were too small, and the d⁷ and d⁸ ions of Co, Ni and Cu too large."], "members": [{"member": "Li_Zn, S = 1/2", "note": "on site 3 of O's 4 kinds (2 Ga and 2 Zn at a mean 2.03 Å in the crystal)", "HSE06": -21.5, "DD-PBE0": -21.5, "r²SCAN": -24.0, "PBEsol": -23.3}, {"member": "N_O, S = 1/2", "note": "on site 3 of O's 4 kinds (2 Ga and 2 Zn at a mean 2.03 Å in the crystal) and site 3 of O's 4 kinds (2 Ga and 2 Zn at a mean 2.03 Å in the crystal)", "HSE06": -26.1, "DD-PBE0": -26.0, "r²SCAN": -27.0, "PBEsol": -21.2}, {"member": "v_In, S = 1/2", "note": "on site 2 of In's 2 kinds (6 O at a mean 2.19 Å in the crystal) and site 2 of O's 4 kinds (1 Ga and 3 In at a mean 2.15 Å in the crystal); never the lowest charge", "HSE06": -124.0, "DD-PBE0": -123.0, "r²SCAN": -136.0, "PBEsol": -110.0}], "agreement": {"margin": 1.0, "all methods": {"on_each_member's_sign": {"agree": 3, "disagree": 0}, "on_each_pair's_order": {"agree": 2, "disagree": 1}}, "DD-PBE0 against HSE06": {"on_each_member's_sign": {"agree": 3, "disagree": 0}, "on_each_pair's_order": {"agree": 3, "disagree": 0}, "mean_difference": 0.367, "mean_absolute_difference_as_percent_of_the_mean_size": 0.6, "mean_absolute_difference_in_changes_between_members_as_percent_of_their_mean_size": 1.0}, "r²SCAN against HSE06": {"on_each_member's_sign": {"agree": 3, "disagree": 0}, "on_each_pair's_order": {"agree": 3, "disagree": 0}, "mean_difference": -5.13, "mean_absolute_difference_as_percent_of_the_mean_size": 9.0, "mean_absolute_difference_in_changes_between_members_as_percent_of_their_mean_size": 10.8}, "PBEsol against HSE06": {"on_each_member's_sign": {"agree": 3, "disagree": 0}, "on_each_pair's_order": {"agree": 2, "disagree": 1}, "mean_difference": 5.7, "mean_absolute_difference_as_percent_of_the_mean_size": 12.1, "mean_absolute_difference_in_changes_between_members_as_percent_of_their_mean_size": 15.4}}}, {"quantity": "the principal hyperfine coupling of ⁶⁷Zn, for the shell and along the axis where it's largest in HSE06, in MHz", "methods_and_checks": ["These are calculated by DFT in VASP, in HSE06, a dielectric-dependent PBE0, r²SCAN and PBEsol, all at HSE06's static structure, with no spin–orbit coupling. Even in the hybrids, a small isotropic part can be off by tens of per cent or more for that reason, as each record's tests on radicals show. Each cell has one k-point. For the same spin density a coupling goes as 1/S. Against measured couplings, HSE06's median error in size was 7% for nuclei other than transition-metal guests' own, which passed our check, and 39% for those, which missed it: d³ and d⁵ ions were too small, and the d⁷ and d⁸ ions of Co, Ni and Cu too large."], "members": [{"member": "Li_Zn, S = 1/2", "note": "on site 3 of O's 4 kinds (2 Ga and 2 Zn at a mean 2.03 Å in the crystal)", "HSE06": -29.8, "DD-PBE0": -29.7, "r²SCAN": -32.9, "PBEsol": -29.6}, {"member": "N_O, S = 1/2", "note": "on site 3 of O's 4 kinds (2 Ga and 2 Zn at a mean 2.03 Å in the crystal) and site 3 of O's 4 kinds (2 Ga and 2 Zn at a mean 2.03 Å in the crystal)", "HSE06": -26.6, "DD-PBE0": -26.5, "r²SCAN": -29.1, "PBEsol": -25.1}, {"member": "v_In, S = 1/2", "note": "on site 2 of In's 2 kinds (6 O at a mean 2.19 Å in the crystal) and site 2 of O's 4 kinds (1 Ga and 3 In at a mean 2.15 Å in the crystal); never the lowest charge", "HSE06": -2.2, "DD-PBE0": -2.15, "r²SCAN": -2.64, "PBEsol": -2.22}], "agreement": {"margin": 1.0, "all methods": {"on_each_member's_sign": {"agree": 3, "disagree": 0}, "on_each_pair's_order": {"agree": 3, "disagree": 0}}, "DD-PBE0 against HSE06": {"on_each_member's_sign": {"agree": 3, "disagree": 0}, "on_each_pair's_order": {"agree": 3, "disagree": 0}, "mean_difference": 0.0833, "mean_absolute_difference_as_percent_of_the_mean_size": 0.4, "mean_absolute_difference_in_changes_between_members_as_percent_of_their_mean_size": 0.2}, "r²SCAN against HSE06": {"on_each_member's_sign": {"agree": 3, "disagree": 0}, "on_each_pair's_order": {"agree": 3, "disagree": 0}, "mean_difference": -2.01, "mean_absolute_difference_as_percent_of_the_mean_size": 10.3, "mean_absolute_difference_in_changes_between_members_as_percent_of_their_mean_size": 9.6}, "PBEsol against HSE06": {"on_each_member's_sign": {"agree": 3, "disagree": 0}, "on_each_pair's_order": {"agree": 3, "disagree": 0}, "mean_difference": 0.56, "mean_absolute_difference_as_percent_of_the_mean_size": 2.9, "mean_absolute_difference_in_changes_between_members_as_percent_of_their_mean_size": 5.5}}}]}